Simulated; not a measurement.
{"reaction": "SiF2(NH2)2 + NH3 → SiF(NH2)3 + HF", "what": "Protolysis in the gas: the NH2 of NH3 takes the place of F on Si, and that leaves with its H.", "about": "One reaction of two uncharged molecules in the gas. The first is a precursor for atomic layer or chemical vapour deposition, a fragment of one or the product of its earlier exchanges, and the other a co-reactant, etchant, by-product or radical that it may meet. Such reactions run where doses overlap, and are only analogues of those on a surface. The reaction was listed by rule, so the same pair may react faster in another way, and its molecules may never have been made. Each is taken as a monomer, though some, such as BH3 and many of Al's, dimerise. Formulas show which atoms are joined, and no multiple bonds.", "method": {"program": "PySCF 2.15.1, in Gaussian basis sets with density fitting. Elements beyond Kr have scalar-relativistic core potentials, and lighter ones no relativity.", "search": "The learned potential OrbMol-v2 searched each molecule's shapes, conformers and spins. It sought the path from random guesses with the bonds half made, and by drawing the free molecules together, and followed each saddle down on both sides. Isomers of one complex are taken to interconvert freely.", "structures": "The lowest few forms of each molecule and the lowest path's saddles were relaxed in ωB97X-D3(BJ), in def2-TZVP with def2-SVP on C and H. So were that path's intermediates, and the reactants' complex and the deepest one where the potential binds them by over 34 kJ/mol, in one whole spin. That functional also gave the harmonic vibrations (by finite differences), the dipoles, the Mayer bond orders and the Hirshfeld charges, whose free atoms are spherical, spin-restricted Hartree–Fock ones.", "energies": "Single points on those structures in def2-TZVPD, with no counterpoise correction. ωB97M-V is the main method, and each molecule has the spin that is lowest in it. Open shells are unrestricted, and so is a singlet saddle, pair's complex or molecule with a partly filled d shell, where ωB97X-D3(BJ) finds that lower. Those states were tested for stability only in that functional, from which the others start. The d⁰ molecules of Cr, Ru and Os were tested too, unless a doubt says otherwise, but are taken as open shells only where all four functionals prefer that by 8 kJ/mol or more, since exact exchange favours it. Other singlet molecules are restricted and untested. r²SCAN has no exact exchange, and usually puts barriers too low. Spin–orbit coupling is left out, but for the levels of free O, OH and halogen atoms, which are from separate first-order PBE0 runs in our DFT code.", "CCSD(T)": "On restricted Hartree–Fock orbitals with a frozen core, in def2-TZVPP, plus MP2's change on going to def2-QZVPP. It isn't extrapolated to a complete basis. Transition metals' outer s and p shells, and the d shells of Ga to Br and In to I, are correlated in these valence bases with no counterpoise correction, which overbinds their saddles and complexes (by up to 26 kJ/mol, or 39%, in a few tests in MP2).", "thermal_terms": "Ideal gases at 1 bar, of rigid rotors with unscaled harmonic vibrations, each in one conformer. The entropy of modes under about 100 cm⁻¹ is damped by Grimme's formula. All the methods share these terms.", "rates": "Transition-state theory from the free reactants over each saddle, with Eckart's tunnelling. That is in series with their meeting, as hard spheres 5 Å across, and with the products' parting, by detailed balance with such a meeting (or for a single product, with its falling apart at kT/h). They're forward rates, in the limit of high pressure, with any complex in a steady state. An error of 10 kJ/mol changes one eightfold at 300 °C. The shared entropies' error can be tenfold too, and isn't in the spread."}, "known_errors": ["Against measurements on small molecules, ωB97M-V missed three of our five marks. Its reaction enthalpies are off by 7 kJ/mol on average (8%) in 27 cases with no transition metal, which passed, and by 20 (24%) in 14 with one, which missed. Its 16 rates of abstraction are off threefold on average, which passed. Its 12 other rates are off twentyfold, and their changes between like cases by 106%, which missed. The worst are its only two of transition metals: Ti(NMe2)4 with NH3 is ten million times too slow, for no known reason, and Fe(CO)4 with H2, which changes spin, 20,000 times too fast. Its 20 activation energies are off by 7 kJ/mol (42%), which missed. In that order CCSD(T), which lacks that Ti case, is off by 6%, 16%, elevenfold, eightfold and 21%. Four more cases have no calculated rate. Nearly all the rates are of silanes and germanes, and none is of Mo, W, Ru, Rh or Ir, nor of an exchange between centres, a silylation, an addition to an oxo or a transfer of O.", "In 47 random cases with a rate, most of them small, a separate search from other random starts gave one over ten times higher in 1 (2%), by 300,000 times, and over ten times lower in 2.", "DFT refines only the potential's lowest saddle for a stage, unless that fails. "], "molecules": {"SiF2(NH2)2": {"spin": "singlet", "reacting_bonds": ["Si–F 1.60 Å, order 1.11"], "charges_e": ["Si +0.55"], "dipole_D": 2.51, "symmetry_number": 2}, "NH3": {"spin": "singlet", "reacting_bonds": ["H–N 1.01 Å, order 1.00"], "dipole_D": 1.7, "symmetry_number": 3}, "SiF(NH2)3": {"spin": "singlet", "reacting_bonds": ["Si–N 1.71 Å, order 1.20"], "charges_e": ["Si +0.50"], "dipole_D": 2.21, "symmetry_number": 1}, "HF": {"spin": "singlet", "reacting_bonds": ["H–F 0.93 Å, order 0.97"], "dipole_D": 1.9, "symmetry_number": 1}}, "reaction_enthalpy_at_298_K_kJ_mol": {"ωB97M-V": 90.0, "PW6B95-D3(BJ)": 92.0, "PBE0-D3(BJ)": 86.4, "r²SCAN-D4": 94.6, "CCSD(T)": 90.8, "range": "8.2 kJ/mol, 9% of their mean size", "signs": "agree"}, "of_which_zero_point_kJ_mol": -4.2, "reaction_entropy_at_298_K_J_mol_K": -4.9, "ωB97M-V_reaction_free_energy_at_1_bar_kJ_mol": {"100 °C": 91.8, "200 °C": 92.0, "300 °C": 92.0, "400 °C": 91.8}, "paths": [{"whole_spin": "singlet", "tries": 276, "path": "The lowest found. A lower one may exist.", "stages": [{"saddle_between": "the reactants' complex and the products' complex, by descents in DFT", "imaginary_mode_cm-1": "617i", "enthalpy_over_the_free_reactants_at_298_K_kJ_mol": {"ωB97M-V": 76.6, "PW6B95-D3(BJ)": 79.4, "PBE0-D3(BJ)": 68.9, "r²SCAN-D4": 68.7, "CCSD(T)": 89.5, "range": "20.8 kJ/mol, 27% of their mean size", "signs": "agree"}, "of_which_zero_point_kJ_mol": 2.6, "entropy_at_298_K_J_mol_K": -166.8, "parting": ["Si–F 2.27 Å, order 0.31", "H–N 1.22 Å, order 0.55"], "forming": ["Si–N 1.82 Å, order 0.89", "H–F 1.21 Å, order 0.42"], "charge_on_the_first_reactants_atoms_e": -0.21, "structure_Å": "N 0.00 0.00 0.00; H 0.25 0.68 0.69; H -0.40 -0.85 0.37; Si 0.73 0.01 -1.52; N 2.37 -0.12 -1.93; H 3.04 0.55 -1.57; H 2.77 -1.00 -2.20; F 0.14 -1.36 -2.17; F 1.36 2.09 -0.88; N -0.03 1.30 -2.55; H 0.25 1.30 -3.52; H -1.04 1.36 -2.47; H 0.60 2.06 -1.82"}], "lowest_complexes_found": [{"what": "the products' complex", "enthalpy_over_the_free_reactants_at_298_K_kJ_mol": {"ωB97M-V": 46.5, "PW6B95-D3(BJ)": 49.5, "PBE0-D3(BJ)": 37.9, "r²SCAN-D4": 44.5, "range": "11.6 kJ/mol, 26% of their mean size", "signs": "agree"}, "entropy_at_298_K_J_mol_K": -133.7, "parting": ["Si–F 3.42 Å, order 0.02", "H–N 1.66 Å, order 0.16"], "forming": ["Si–N 1.75 Å, order 1.06", "H–F 0.97 Å, order 0.85"], "charge_on_the_first_reactants_atoms_e": -0.12}]}], "rates": {"°C": [100, 200, 300, 400], "log10_rate_constant_cm3_per_molecule_and_s": {"ωB97M-V": [-25.8, -23.4, -21.8, -20.6], "PW6B95-D3(BJ)": [-26.2, -23.7, -22.0, -20.8], "PBE0-D3(BJ)": [-24.8, -22.5, -21.0, -20.0], "r²SCAN-D4": [-24.7, -22.5, -21.0, -20.0], "CCSD(T)": [-27.6, -24.8, -22.9, -21.5], "range": [2.9, 2.3, 1.9, 1.5]}, "ωB97M-V_log10_chance_per_collision": [-16.6, -14.2, -12.6, -11.5], "ωB97M-V_limited_at_300_°C_by": "a saddle", "ωB97M-V_tunnelling_factor_at_the_highest_saddle": [1.0, 1.0, 1.0, 1.0]}, "run_times": ["search over shapes, conformers and spins, with the learned potential OrbMol-v2, 4 runs (2 to 11 atoms): 12 to 51 s each on 4 vCPUs (AMD EPYC, Intel Xeon).", "ωB97X-D3(BJ) relaxations and vibrations, and single points in four functionals, in PySCF, 2 runs (9 to 11 atoms): 194 to 242 s each on 8 vCPUs (AMD EPYC).", "ωB97X-D3(BJ) relaxations and vibrations, and single points in four functionals, in PySCF, 2 runs (2 to 4 atoms): 10 to 16 s each on 4 vCPUs (AMD EPYC).", "search for a reaction's path, with the learned potential OrbMol-v2, 2 runs (13 atoms): 305 to 485 s each on 16 vCPUs (AMD EPYC).", "ωB97X-D3(BJ) saddle search and vibrations, and single points in four functionals, in PySCF (13 atoms): 1,002 s on 8 vCPUs (Intel Xeon).", "ωB97X-D3(BJ) relaxation of a complex, its vibrations, and single points in four functionals, in PySCF (13 atoms): 704 s on 8 vCPUs (AMD EPYC).", "CCSD(T) in a triple-zeta basis, and MP2 in that and a quadruple-zeta one, in PySCF (13 atoms): 767 s on 16 vCPUs (AMD EPYC).", "CCSD(T) in a triple-zeta basis, and MP2 in that and a quadruple-zeta one, in PySCF, 2 runs (9 to 11 atoms): 172 to 344 s each on 8 vCPUs (AMD EPYC, Intel Xeon).", "CCSD(T) in a triple-zeta basis, and MP2 in that and a quadruple-zeta one, in PySCF, 2 runs (2 to 4 atoms): 4 to 8 s each on 4 vCPUs (AMD EPYC)."]}